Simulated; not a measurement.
{"material": "R-3m Ba₃V₂O₈(01-12) on Pnma YScO₃(001)", "family": "junctions of semiconductors and insulators", "design": {"substrate": "YScO3", "film": "Ba3V2O8", "fit": 1}, "method": "One abrupt interface between two stoichiometric slabs in vacuum, at 0 K, with the film strained to the substrate. Indices are on the axes of each space group's standard setting. Each crystal was relaxed beforehand in r²SCAN+rVV10 in VASP. The learned potential PET-MAD ranked its faces and endings, and with D3 chose the arrangement, and but for magnetic metals and some other magnets set the film's thinning and inner displacements and each slab's far face, which DFT holds as they are. r²SCAN+rVV10 in our DFT code (PAW, 480 eV, dipole correction) relaxed up to 6 Å on each side of the interface, and the same atoms of each slab alone, for up to three pairs of endings. The values are those of the pair with the highest work of separation less the cost of its two cuts, which is the potential's less what the bare slabs gain in DFT. Band edges are those of the unstrained bulk crystals in HSE06, plus any spin–orbit shift from r²SCAN in VASP, lined up by the atoms' potentials in each slab's middle, and followed to the interface along any field there.", "check_against_measurements": {"summary": "The valence offsets were compared with published measurements on 103 pairs, whatever face was measured, and the conduction offsets on 40, many of them derived from measured gaps. They were 0.91 and 0.93 eV off (root mean square). Half of the valence offsets were within 0.38 eV, but 19 missed by over 1 eV, and the worst by 3.9 eV. Sorted afterwards, those with a face that is said to be made neutral by a partly filled plane, or with a warning of a field, did no better than predicting no change, and those with a gap of over 6 eV were about 1.2 eV off. The work and the dipole are unchecked. About a fifth of the library was added after this comparison: most of its magnets, ordered alloys and semimetals, every crystal of over 24 atoms, and those with Pr, Nd or a noble gas.", "properties": {"valence offset": {"bar": "missed, with a mean error in a change of 0.92 eV, against a bar of 0.35 and 1.76 for predicting no change", "least_change_taken_as_resolved": "0.95 eV"}, "conduction offset": {"bar": "missed, with a mean error in a change of 0.70 eV, against a bar of 0.35 and 1.42 for predicting no change", "least_change_taken_as_resolved": "0.95 eV"}}}, "known_limit": "Our DFT code often warns that a k-mesh, which is shifted off Γ, lacks the crystal's symmetry. For 107 bulk crystals with that warning, the HSE06 gaps were within 0.1 eV of VASP's. Its effect on the slabs is untested.", "warnings": ["Nothing tests how far the two crystals would react in time, or whether this interface could be grown. Other faces, endings or oxygen contents can give very different values."], "substrate": {"formula": "YScO3", "space_group": "Pnma", "lattice_lengths_A": [5.715, 7.888, 5.417], "face": "(001)", "cells_in_the_ending": 1, "outer_planes_before_relaxing": "O₂, O at 0.3 Å, Y₂Sc₂ at 1.0 Å, O at 1.7 Å", "on_the_relaxed_bare_face": "each element's outermost atom lies at a depth of 0.0 Å for O, 0.7 Å for Y and 0.8 Å for Sc", "hse06_gap_eV": 6.3, "r2scan_rvv10_gap_without_spin_orbit_coupling_eV": 5.03, "spin_orbit_coupling_included": true, "bare_ionisation_energy_eV": 6.72, "bare_electron_affinity_eV": 0.42}, "film": {"formula": "Ba3V2O8", "space_group": "R-3m", "lattice_lengths_A": [5.751, 5.751, 21.286], "face": "(01-12)", "cells_in_the_ending": 1, "outer_planes_before_relaxing": "BaO, O at 0.5 Å, V at 1.2 Å, BaO₄ at 2.1 Å", "on_the_relaxed_bare_face": "each element's outermost atom lies at a depth of 0.0 Å for O, 0.5 Å for Ba and 1.3 Å for V", "note": "The lattice lengths are the unstrained crystal's, and the bare levels the strained film's.", "hse06_gap_eV": 5.34, "r2scan_rvv10_gap_without_spin_orbit_coupling_eV": 4.16, "spin_orbit_coupling_included": true, "bare_ionisation_energy_eV": 6.82, "bare_electron_affinity_eV": 1.47}, "fit": "1 cell of Ba₃V₂O₈(01-12) on 1 of YScO₃(001), with [2-1-10] along [100], in 45.1 Å² and 122 atoms; the film is strained by +0.7% and −0.6% in the plane and +0.1% along its normal", "values": {"valence_offset_eV": -1.4, "conduction_offset_eV": -2.36, "work_of_separation_J_per_m2": 1.36, "shortest_distance_across_A": 2.32, "interface_dipole_eV": -1.31, "alignment": "staggered (type II), with the lower conduction edge in Ba₃V₂O₈ and the higher valence edge in YScO₃"}, "standard_errors": {}, "definitions": {"valence_offset_eV": "The film's valence edge less the substrate's.", "conduction_offset_eV": "The film's conduction edge less the substrate's.", "work_of_separation_J_per_m2": "The energy to part the interface into two relaxed slabs, with the film still strained.", "shortest_distance_across_A": "The shortest distance between an atom of the substrate and one of the film.", "interface_dipole_eV": "How far joining raises the film's levels against the substrate's, from where a common vacuum level puts them."}, "search": ["the learned potential PET-MAD, with D3's dispersion, relaxed 32 placings, and has a work of separation of 1.51 J/m² for this one", "YScO₃ ends, before relaxing and in one cell of its face, in O₂, O at 0.3 Å, Y₂Sc₂ at 1.0 Å, O at 1.7 Å", "Ba₃V₂O₈ ends, before relaxing and in one cell of its face, in BaO, O at 0.5 Å, V at 1.2 Å, BaO₄ at 2.1 Å"], "other_endings": [], "bonding": "shortest distance across 2.32 Å (O–Y, the film's atom first); contacts within 1.17 times their covalent radii and 0.7 Å of both atoms' shortest: O–Y 4.4 per nm² at 2.32–2.46 Å, O–Sc 2.2 per nm² at 2.54 Å, Ba–O 4.4 per nm² at 2.55–2.59 Å", "structure": {"cell_A": [[5.715, 0.0, 0.0], [0.0, 7.888, 0.0], [0.0, 0.0, 50.4]], "symbols": "O O O Y Sc Sc Y O O O O O O Y Sc Sc Y O O O O O O Y Sc Sc Y O O O O O O Y Sc Sc Y O O O O O O Y Sc Sc Y O O O O O O Y Sc Sc Y O O O O O O Y Sc Sc Y O O O O Ba O V O O Ba O O V O Ba O O Ba O V O O Ba O O V O Ba O O Ba O V O O Ba O O V O Ba O O Ba O V O O Ba O O V O Ba O", "substrate_atoms": 70, "positions_from_the_learned_potential_A": [[2.09, 3.76, 6.69], [2.09, 0.18, 6.7], [0.33, 5.92, 6.96], [3.08, 1.97, 7.43], [0.22, 7.85, 7.48], [0.22, 3.98, 7.48], [2.61, 5.92, 7.47], [5.35, 1.97, 7.73], [4.06, 4.49, 8.55], [4.07, 7.34, 8.55], [1.08, 4.36, 9.24], [1.09, 7.46, 9.24], [2.53, 1.97, 9.51], [5.36, 5.91, 10.02], [2.9, 7.87, 10.19], [2.9, 3.96, 10.18], [0.38, 1.97, 10.3], [3.2, 5.92, 10.89], [4.61, 3.38, 11.22], [4.61, 0.57, 11.22], [1.76, 3.41, 11.86], [1.76, 0.53, 11.86], [0.33, 5.92, 12.18], [3.22, 1.97, 12.78], [0.0, 0.0, 12.88], [0.0, 3.94, 12.88], [2.49, 5.92, 12.99], [5.39, 1.97, 13.58], [3.96, 4.48, 13.91], [3.96, 7.36, 13.91], [1.1, 4.48, 14.57], [1.1, 7.36, 14.57], [2.53, 1.97, 14.89], [5.35, 5.92, 15.49], [2.86, 0.0, 15.59], [2.86, 3.94, 15.59], [0.36, 1.97, 15.69], [3.18, 5.92, 16.29], [4.61, 3.41, 16.62], [4.61, 0.53, 16.62], [1.76, 3.41, 17.27], [1.76, 0.53, 17.27], [0.33, 5.92, 17.6], [3.22, 1.97, 18.2], [0.0, 0.0, 18.3], [0.0, 3.94, 18.3], [2.49, 5.92, 18.4], [5.39, 1.97, 19.0], [3.96, 4.48, 19.32], [3.96, 7.36, 19.32], [1.14, 4.5, 19.94], [1.14, 7.36, 19.95], [2.53, 1.97, 20.31], [5.34, 5.93, 20.9], [2.88, 0.03, 21.02], [2.83, 3.92, 21.02], [0.38, 1.91, 21.11], [3.14, 5.91, 21.65], [4.72, 3.56, 21.79], [4.77, 0.3, 21.85], [1.7, 3.37, 22.76], [1.76, 0.5, 22.76], [0.26, 5.87, 23.15], [2.93, 1.94, 24.12], [5.56, 0.03, 23.69], [5.46, 3.88, 23.55], [2.47, 5.99, 23.69], [5.19, 1.97, 24.18], [3.7, 4.32, 24.56], [3.79, 7.55, 24.57], [4.38, 3.71, 43.71], [1.53, 4.42, 43.15], [4.37, 1.02, 42.9], [4.38, 2.61, 42.42], [0.13, 6.06, 41.62], [2.93, 6.06, 41.62], [1.54, 0.5, 41.38], [2.95, 2.87, 41.45], [0.12, 2.87, 41.46], [4.39, 6.27, 40.74], [4.38, 7.8, 39.99], [1.53, 4.5, 39.63], [4.39, 5.08, 39.5], [1.53, 1.74, 39.04], [4.39, 2.31, 38.9], [1.53, 6.88, 38.56], [1.53, 0.52, 37.83], [2.93, 3.97, 37.17], [0.13, 3.97, 37.17], [4.39, 6.27, 37.0], [0.13, 0.69, 36.84], [2.93, 0.69, 36.84], [1.53, 4.14, 36.18], [1.53, 5.67, 35.44], [4.39, 2.37, 35.15], [1.53, 2.96, 34.95], [4.39, 7.47, 34.54], [1.53, 0.17, 34.34], [4.39, 4.76, 34.05], [4.39, 6.28, 33.31], [0.07, 1.84, 32.65], [2.99, 1.84, 32.65], [1.53, 4.15, 32.48], [2.99, 6.46, 32.32], [0.07, 6.46, 32.32], [4.39, 2.02, 31.66], [4.42, 3.56, 30.95], [1.52, 0.27, 30.6], [4.39, 0.82, 30.42], [1.49, 5.43, 30.04], [4.38, 5.93, 29.94], [1.71, 2.65, 29.58], [1.57, 4.19, 28.85], [2.93, 7.55, 27.84], [0.3, 0.14, 27.87], [4.27, 2.15, 28.05], [0.13, 4.29, 27.95], [3.0, 4.47, 27.98], [1.65, 0.16, 26.84], [2.1, 1.71, 26.23], [4.56, 5.94, 26.43], [1.18, 7.02, 25.5]], "relaxed_positions_A": [[2.09, 3.76, 6.69], [2.09, 0.18, 6.7], [0.33, 5.92, 6.96], [3.08, 1.97, 7.43], [0.22, 7.85, 7.48], [0.22, 3.98, 7.48], [2.61, 5.92, 7.47], [5.35, 1.97, 7.73], [4.06, 4.49, 8.55], [4.07, 7.34, 8.55], [1.08, 4.36, 9.24], [1.09, 7.46, 9.24], [2.53, 1.97, 9.51], [5.36, 5.91, 10.02], [2.9, 7.87, 10.19], [2.9, 3.96, 10.18], [0.38, 1.97, 10.3], [3.2, 5.92, 10.89], [4.61, 3.38, 11.22], [4.61, 0.57, 11.22], [1.76, 3.41, 11.86], [1.76, 0.53, 11.86], [0.33, 5.92, 12.18], [3.22, 1.97, 12.78], [0.0, 0.0, 12.88], [0.0, 3.94, 12.88], [2.49, 5.92, 12.99], [5.39, 1.97, 13.58], [3.96, 4.48, 13.91], [3.96, 7.36, 13.91], [1.1, 4.48, 14.57], [1.1, 7.36, 14.57], [2.53, 1.97, 14.89], [5.35, 5.92, 15.49], [2.86, 0.0, 15.59], [2.86, 3.94, 15.59], [0.36, 1.97, 15.69], [3.18, 5.92, 16.29], [4.61, 3.41, 16.62], [4.61, 0.53, 16.62], [1.76, 3.41, 17.27], [1.76, 0.53, 17.27], [0.33, 5.92, 17.6], [3.22, 1.97, 18.2], [0.0, 0.0, 18.3], [0.0, 3.94, 18.3], [2.49, 5.92, 18.4], [5.39, 1.97, 19.0], [3.96, 4.48, 19.32], [3.96, 7.36, 19.32], [1.13, 4.49, 19.96], [1.13, 7.37, 19.98], [2.54, 1.96, 20.32], [5.34, 5.92, 20.9], [2.88, 0.03, 21.01], [2.83, 3.92, 21.02], [0.38, 1.92, 21.09], [3.14, 5.91, 21.65], [4.71, 3.54, 21.81], [4.76, 0.31, 21.86], [1.7, 3.38, 22.77], [1.77, 0.48, 22.78], [0.26, 5.87, 23.18], [2.95, 1.95, 24.11], [5.57, 0.04, 23.67], [5.47, 3.87, 23.55], [2.48, 5.99, 23.68], [5.21, 1.97, 24.23], [3.71, 4.32, 24.57], [3.8, 7.55, 24.58], [4.41, 3.74, 43.69], [1.56, 4.44, 43.13], [4.4, 1.04, 42.88], [4.41, 2.63, 42.4], [0.16, 6.09, 41.6], [2.96, 6.08, 41.6], [1.57, 0.52, 41.37], [2.98, 2.9, 41.43], [0.15, 2.9, 41.44], [4.42, 6.3, 40.72], [4.41, 7.83, 39.97], [1.56, 4.53, 39.61], [4.42, 5.11, 39.48], [1.56, 1.76, 39.02], [4.42, 2.34, 38.89], [1.56, 6.91, 38.54], [1.56, 0.55, 37.81], [2.96, 4.0, 37.15], [0.16, 3.99, 37.15], [4.42, 6.3, 36.98], [0.16, 0.72, 36.82], [2.96, 0.72, 36.82], [1.56, 4.17, 36.16], [1.56, 5.7, 35.43], [4.42, 2.4, 35.13], [1.56, 2.99, 34.93], [4.42, 7.5, 34.52], [1.56, 0.2, 34.33], [4.42, 4.79, 34.04], [4.42, 6.31, 33.29], [0.1, 1.87, 32.63], [3.02, 1.87, 32.63], [1.56, 4.18, 32.47], [3.02, 6.48, 32.3], [0.1, 6.48, 32.3], [4.42, 2.05, 31.65], [4.45, 3.6, 30.97], [1.55, 0.29, 30.55], [4.42, 0.85, 30.4], [1.53, 5.46, 30.04], [4.42, 5.95, 29.88], [1.74, 2.69, 29.63], [1.6, 4.21, 28.86], [2.98, 7.55, 27.89], [0.33, 0.14, 27.91], [4.31, 2.14, 27.97], [0.16, 4.29, 27.96], [3.03, 4.47, 27.98], [1.68, 0.13, 26.87], [2.12, 1.68, 26.25], [4.59, 5.94, 26.39], [1.24, 6.96, 25.57]], "largest_force_eV_per_A": 0.034}, "run_times": ["structure search with the learned potential PET-MAD and D3 (122 atoms): 396 s on 16 vCPUs (AMD EPYC).", "r²SCAN+rVV10 potentials and edges of a bulk crystal in our DFT code, 2 runs (13 to 20 atoms): 6 to 13 s each on 16 vCPUs (AMD EPYC).", "HSE06 band edges of a bulk crystal in our DFT code (20 atoms): 14 s on 60 vCPUs (AMD EPYC).", "HSE06 band edges of a bulk crystal in our DFT code (13 atoms): 21 s on 16 vCPUs (AMD EPYC).", "r²SCAN+rVV10 relaxation of a slab in our DFT code, 3 runs (52 to 122 atoms): 65 to 317 s each on 16 vCPUs (Intel Xeon).", "r²SCAN+rVV10 single point of a slab in our DFT code, 3 runs (52 to 122 atoms): 26 to 142 s each on 16 vCPUs (AMD EPYC, Intel Xeon)."]}